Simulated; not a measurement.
{"formula": "BaRhAl", "space_group": "Pnma", "property": "Bader charges", "method": {"name": "r²SCAN, with Bader's analysis of the density", "program": "our DFT code", "known_error": "In our tests on over 100 crystals, our DFT code's and VASP's mean charges of an element differed by 0.01 e in the median, and by about 0.3 e at most, in perchlorates, where our DFT code's match a calculation with all the electrons."}, "notes": ["A Bader charge is not an oxidation state: in a salt it's usually smaller, and in an alloy it also counts how the atoms share the space.", "Our own script averages the atoms' charges, and gives any maximum of the density on a bond between two like atoms of a non-metal or metalloid to those atoms.", "Electrons between the atoms, as in an electride, count as an atom's unless the density has a maximum there."], "caution": "The crystal's structure or ground state is in some doubt; see the notes after the results.", "structure": {"cell": {"a": 7.636, "b": 4.174, "c": 9.713}, "sites": [["Ba", "4c", 0.0322, 0.25, 0.1824], ["Rh", "4c", 0.3007, 0.25, 0.9168], ["Al", "4c", 0.1151, 0.25, 0.5322]], "relaxed_in": "r²SCAN", "starting_structure": "a guess, made by putting other elements into a known structure and scaling its cell"}, "values": {"mean_charges_e": {"Ba": 1.13, "Rh": -2.41, "Al": 1.29}, "mean_basin_volumes_Å3": {"Ba": 28.2, "Rh": 35.3, "Al": 13.9}}, "ground_state": {"method": "r²SCAN", "program": "our DFT code", "energy_above_hull_meV_per_atom": 267, "magnetic_order": "none"}, "notes_on_the_results": {"notes": ["The remaining notes are on the crystal's structure and ground state.", "The crystal's relaxation moved far from the starting structure."]}, "run_times": {"this_property": ["Our DFT code, r²SCAN single point with Bader charges (12 atoms, 280 k-points): 13 s on 16 vCPUs (AMD EPYC)."]}}